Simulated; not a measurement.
{"material": "Pm-3m LaPb₃(100) on Fm-3m MnS(100)", "family": "metals on semiconductors and insulators", "design": {"substrate": "MnS", "film": "LaPb3", "fit": 1}, "method": "One abrupt interface between two stoichiometric slabs in vacuum, at 0 K, with the film strained to the substrate. Indices are on the axes of each space group's standard setting. Each crystal was relaxed beforehand in r²SCAN+rVV10 in VASP. The learned potential PET-MAD ranked its faces and endings, and with D3 chose the arrangement, and but for magnetic metals and some other magnets set the film's thinning and inner displacements and each slab's far face, which DFT holds as they are. r²SCAN+rVV10 in our DFT code (PAW, 480 eV, dipole correction) relaxed up to 6 Å on each side of the interface, and the same atoms of each slab alone, for up to three pairs of endings. The values are those of the pair with the highest work of separation less the cost of its two cuts, which is the potential's less what the bare slabs gain in DFT. Band edges are those of the unstrained bulk crystals in HSE06, plus any spin–orbit shift from r²SCAN in VASP, lined up by the atoms' potentials in each slab's middle, and followed to the interface along any field there.", "check_against_measurements": {"summary": "The barriers were compared with published measurements on 249 pairs, whatever face was measured and with a pair's two barriers related by its measured gap, and were 0.45 eV off for electrons and 0.53 for holes (root mean square), with the largest misses on wide gaps. Their differences between two substrates under one metal beat predicting none, though for electrons only narrowly without the gaps of over 5 eV, but those between two metals on one substrate didn't: they were 0.44 eV off against 0.38, though 70% of those measured at 0.2 eV or more had the right sign. The works were compared with those of 62 pairs, mostly from liquid drops on ceramics or glass and then raised by 28% (the median by which the solid metals' calculated surface energies exceed their liquids' measured surface tensions), and were 0.76 J/m² too high on average, most of all on nitrides, SiC and diamond, and their differences were worse than predicting none (1.04 against 0.54 J/m²). The dipole is unchecked. Where two metals' barriers were calculated to differ by 0.65 eV or more, the measured difference was typically a third of that, so a ranking of metals is the calculation's, and may not hold in real contacts. The 25 electron barriers that were calculated at 0.6 eV or less, with 1.5 eV or more for holes, were 0.5 eV too low on average. About a fifth of the library was added after this comparison: most of its magnets, ordered alloys and semimetals, every crystal of over 24 atoms, and those with Pr, Nd or a noble gas. Eleven electron barriers with those metals, seven of them Cr's, were then 0.77 eV off, or 0.43 without Cr on BN, which was 2.2 eV too low. Three more were stopped unfinished.", "properties": {"electron barrier": {"bar": "missed, with an error in a change of substrate of 0.63 eV, against a bar of 0.40 and 1.31 for predicting no change", "least_change_taken_as_resolved": "0.65 eV"}, "hole barrier": {"bar": "missed, with an error in a change of substrate of 0.80 eV, against a bar of 0.40 and 1.71 for predicting no change", "least_change_taken_as_resolved": "0.8 eV"}}, "failed": {"a barrier's change between two metals on one substrate": "an error of 0.44 eV, against a bar of 0.40 and 0.38 for predicting no change", "work of separation": "an error in a change of 1.04 J/m², against a bar of 0.45 and 0.54 for predicting no change"}}, "known_limit": "Against measurements of liquid metals on crystals with a gap, this method's works of separation did worse than predicting no change. They are those of ideal, clean faces, and can be many times the measured ones, above all on diamond, SiC and nitrides. Our DFT code often warns that a k-mesh, which is shifted off Γ, lacks the crystal's symmetry. For 107 bulk crystals with that warning, the HSE06 gaps were within 0.1 eV of VASP's. Its effect on the slabs is untested.", "warnings": ["HSE06 can miss a magnet's gap by over 1 eV. It makes those of iron(III)'s and chromium(III)'s oxides too wide, and those of manganese(II)'s compounds too narrow.", "Nothing tests how far the two crystals would react in time, or whether this interface could be grown. Other faces, endings or oxygen contents can give very different values."], "substrate": {"formula": "MnS", "space_group": "Fm-3m", "lattice_lengths_A": [5.145, 5.145, 5.145], "face": "(100)", "cells_in_the_ending": 1, "outer_planes_before_relaxing": "Mn₂S₂, Mn₂S₂ at 2.6 Å", "on_the_relaxed_bare_face": "each element's outermost atom lies at a depth of 0.0 Å for S and 0.2 Å for Mn", "space_group_note": "The group is that without the spins. The cell was relaxed in a magnetic order of lower symmetry.", "hse06_gap_eV": 2.82, "r2scan_rvv10_gap_without_spin_orbit_coupling_eV": 1.64, "spin_orbit_coupling_included": false, "bare_ionisation_energy_eV": 5.33, "bare_electron_affinity_eV": 2.51}, "film": {"formula": "LaPb3", "space_group": "Pm-3m", "lattice_lengths_A": [4.921, 4.921, 4.921], "face": "(100)", "cells_in_the_ending": 1, "outer_planes_before_relaxing": "LaPb, Pb₂ at 2.5 Å", "on_the_relaxed_bare_face": "each element's outermost atom lies at a depth of 0.0 Å for Pb and 0.2 Å for La", "note": "The lattice lengths are the unstrained crystal's, and the bare levels the strained film's.", "bare_work_function_eV": 3.24}, "fit": "2 cells of LaPb₃(100) on 2 of MnS(100), with [01-1] along [01-1], in 52.9 Å² and 80 atoms; the film is strained by +4.8% and +4.3% in the plane and −5.4% along its normal", "values": {"electron_barrier_eV": 1.03, "hole_barrier_eV": 1.79, "work_of_separation_J_per_m2": 0.83, "shortest_distance_across_A": 2.99, "interface_dipole_eV": -0.29}, "standard_errors": {}, "definitions": {"electron_barrier_eV": "The substrate's conduction edge less the Fermi level.", "hole_barrier_eV": "The Fermi level less the substrate's valence edge.", "work_of_separation_J_per_m2": "The energy to part the interface into two relaxed slabs, with the film still strained.", "shortest_distance_across_A": "The shortest distance between an atom of the substrate and one of the film.", "interface_dipole_eV": "How far joining raises the film's levels against the substrate's, from where a common vacuum level puts them."}, "search": ["the learned potential PET-MAD, with D3's dispersion, relaxed 32 placings of 2 pairs of endings, and has a work of separation of 0.72 J/m² for this one", "MnS ends, before relaxing and in one cell of its face, in Mn₂S₂, Mn₂S₂ at 2.6 Å", "LaPb₃ ends, before relaxing and in one cell of its face, in LaPb, Pb₂ at 2.5 Å", "the potential has no spin, and was given Mg in place of Mn"], "other_endings": ["in the same DFT with LaPb₃ ending in Pb₂, LaPb at 2.5 Å, which ranks 0.27 J/m² behind: electron barrier 1.81 eV, hole barrier 1.01 eV, dipole −0.13 eV and work of separation 0.58 J/m², with a bare work function of 4.18 eV for LaPb₃ and Pb–Mn nearest across (its joined cell's furthest atom, of Pb, moved 0.23 Å)"], "bonding": "shortest distance across 2.99 Å (La–S, the film's atom first); contacts within 1.17 times their covalent radii and 0.7 Å of both atoms' shortest: La–S 3.8 per nm² at 2.99 Å", "magnetism": ["bulk MnS is antiferromagnetic, with 4.3 µB on Mn, which came lowest from 3 collinear starts in VASP's r²SCAN before it was relaxed, by 76 meV for each magnetic atom; longer and non-collinear orders weren't tried, and the real crystal's may differ", "in our DFT code's spheres, which differ from VASP's, its magnetic atoms nearest the interface have 4.3 µB on Mn, against 4.3 µB on Mn at the bare face; inside the slab they have 4.3 µB on Mn", "MnS's cells are counted as magnetic ones, and its slab's moments needn't cancel", "with spins started as in the bulk, the joined cell has 0.0 µB, and its parts 0.0"], "moments_of_the_structures_atoms_bohr_magnetons": [4.29, 0.03, -4.29, -0.03, 4.3, -0.01, -4.3, 0.01, 4.29, 0.0, -4.29, -0.0, 4.28, -0.0, -4.28, 0.0, 4.29, 0.0, -4.29, 0.0, 4.31, 0.01, -4.22, -0.01, 4.26, -0.02, -4.27, 0.02, 4.29, 0.03, -4.29, -0.03, 4.3, -0.01, -4.3, 0.01, 4.29, 0.0, -4.29, -0.0, 4.28, -0.0, -4.28, 0.0, 4.29, -0.0, -4.29, -0.0, 4.22, 0.01, -4.31, -0.01, 4.27, -0.02, -4.26, 0.02, -0.0, 0.0, 0.0, 0.0, -0.0, 0.0, 0.0, 0.0, 0.01, -0.02, -0.01, -0.01, 0.0, -0.0, -0.0, -0.0, 0.0, -0.0, -0.0, -0.0, -0.01, 0.02, 0.01, 0.01], "structure": {"cell_A": [[0.0, 7.261, 0.0], [-7.292, 0.0, 0.0], [0.0, 0.0, 44.8]], "symbols": "Mn S Mn S Mn S Mn S Mn S Mn S Mn S Mn S Mn S Mn S Mn S Mn S Mn S Mn S Mn S Mn S Mn S Mn S Mn S Mn S Mn S Mn S Mn S Mn S Mn S Mn S Mn S Mn S Pb Pb La Pb Pb Pb La Pb Pb Pb La Pb Pb Pb La Pb Pb Pb La Pb Pb Pb La Pb", "substrate_atoms": 56, "positions_from_the_learned_potential_A": [[-3.65, 3.57, 7.26], [-1.82, 5.38, 7.07], [-3.65, 7.2, 7.26], [-1.82, 1.75, 7.07], [-1.82, 5.38, 9.69], [-3.65, 7.2, 9.77], [-1.82, 1.75, 9.69], [-3.65, 3.57, 9.78], [-3.65, 7.2, 12.35], [-1.82, 1.75, 12.35], [-3.65, 3.57, 12.35], [-1.82, 5.38, 12.35], [-1.82, 1.77, 14.92], [-3.65, 3.58, 14.92], [-1.82, 5.4, 14.92], [-3.65, 7.21, 14.92], [-3.65, 3.6, 17.49], [-1.82, 5.41, 17.49], [-3.65, 7.23, 17.49], [-1.82, 1.78, 17.49], [-1.82, 5.41, 20.03], [-3.65, 7.23, 20.14], [-1.82, 1.78, 20.06], [-3.65, 3.6, 20.13], [-3.64, 7.23, 22.65], [-1.82, 1.78, 22.63], [-3.65, 3.59, 22.65], [-1.83, 5.41, 23.02], [-0.0, 3.57, 7.26], [-5.47, 5.38, 7.07], [-0.0, 7.2, 7.26], [-5.47, 1.75, 7.07], [-5.47, 5.38, 9.69], [-0.0, 7.2, 9.77], [-5.47, 1.75, 9.69], [-0.0, 3.57, 9.78], [-7.29, 7.2, 12.35], [-5.47, 1.75, 12.35], [-7.29, 3.57, 12.35], [-5.47, 5.38, 12.35], [-5.47, 1.77, 14.92], [-7.29, 3.58, 14.92], [-5.47, 5.4, 14.92], [-7.29, 7.21, 14.92], [-7.29, 3.6, 17.49], [-5.47, 5.41, 17.49], [-7.29, 7.23, 17.49], [-5.47, 1.78, 17.49], [-5.47, 5.41, 20.06], [-0.0, 7.23, 20.14], [-5.47, 1.78, 20.03], [-0.0, 3.6, 20.13], [-0.01, 7.22, 22.65], [-5.47, 1.78, 23.02], [-7.29, 3.6, 22.65], [-5.47, 5.41, 22.63], [-3.69, 3.51, 37.73], [-3.71, 7.16, 37.73], [-5.54, 1.71, 35.16], [-1.88, 1.7, 35.56], [-3.71, 3.52, 32.91], [-3.71, 7.16, 32.91], [-5.53, 1.71, 30.58], [-1.88, 1.71, 30.58], [-3.7, 3.53, 28.23], [-3.69, 7.17, 28.23], [-5.52, 1.73, 26.03], [-1.89, 1.72, 25.83], [-0.04, 7.14, 37.73], [-0.07, 3.53, 37.73], [-1.89, 5.34, 35.16], [-5.53, 5.33, 35.56], [-0.06, 7.16, 32.91], [-0.06, 3.52, 32.91], [-1.88, 5.34, 30.58], [-5.53, 5.34, 30.58], [-0.06, 7.17, 28.23], [-0.05, 3.54, 28.23], [-1.88, 5.36, 26.03], [-5.53, 5.35, 25.83]], "relaxed_positions_A": [[-3.65, 3.57, 7.26], [-1.82, 5.38, 7.07], [-3.65, 7.2, 7.26], [-1.82, 1.75, 7.07], [-1.82, 5.38, 9.69], [-3.65, 7.2, 9.77], [-1.82, 1.75, 9.69], [-3.65, 3.57, 9.78], [-3.65, 7.2, 12.35], [-1.82, 1.75, 12.35], [-3.65, 3.57, 12.35], [-1.82, 5.38, 12.35], [-1.82, 1.77, 14.92], [-3.65, 3.58, 14.92], [-1.82, 5.4, 14.92], [-3.65, 7.21, 14.92], [-3.65, 3.6, 17.49], [-1.82, 5.41, 17.49], [-3.65, 7.23, 17.49], [-1.82, 1.78, 17.49], [-1.83, 5.4, 20.13], [-3.65, 7.22, 20.1], [-1.82, 1.78, 20.09], [-3.65, 3.59, 20.1], [-3.64, 7.26, 22.68], [-1.82, 1.79, 22.58], [-3.66, 3.62, 22.67], [-1.83, 5.42, 22.89], [-0.0, 3.57, 7.26], [-5.47, 5.38, 7.07], [-0.0, 7.2, 7.26], [-5.47, 1.75, 7.07], [-5.47, 5.38, 9.69], [-0.0, 7.2, 9.77], [-5.47, 1.75, 9.69], [-0.0, 3.57, 9.78], [-7.29, 7.2, 12.35], [-5.47, 1.75, 12.35], [-7.29, 3.57, 12.35], [-5.47, 5.38, 12.35], [-5.47, 1.77, 14.92], [-7.29, 3.58, 14.92], [-5.47, 5.4, 14.92], [-7.29, 7.21, 14.92], [-7.29, 3.6, 17.49], [-5.47, 5.41, 17.49], [-7.29, 7.23, 17.49], [-5.47, 1.78, 17.49], [-5.47, 5.42, 20.09], [-0.01, 7.22, 20.1], [-5.47, 1.77, 20.13], [0.0, 3.59, 20.1], [-0.01, 7.25, 22.67], [-5.48, 1.79, 22.89], [-7.29, 3.63, 22.67], [-5.47, 5.43, 22.58], [-3.68, 3.52, 37.7], [-3.71, 7.17, 37.7], [-5.53, 1.72, 35.13], [-1.88, 1.71, 35.53], [-3.7, 3.53, 32.88], [-3.7, 7.16, 32.88], [-5.52, 1.72, 30.55], [-1.88, 1.72, 30.55], [-3.7, 3.54, 28.12], [-3.7, 7.17, 28.12], [-5.52, 1.73, 25.88], [-1.88, 1.73, 25.66], [-0.04, 7.15, 37.7], [-0.06, 3.54, 37.7], [-1.88, 5.35, 35.13], [-5.52, 5.34, 35.53], [-0.06, 7.16, 32.88], [-0.06, 3.53, 32.88], [-1.88, 5.35, 30.55], [-5.52, 5.35, 30.55], [-0.06, 7.17, 28.12], [-0.05, 3.54, 28.12], [-1.87, 5.36, 25.88], [-5.52, 5.36, 25.66]], "largest_force_eV_per_A": 0.047}, "run_times": ["structure search with the learned potential PET-MAD and D3 (80 atoms): 137 s on 16 vCPUs (AMD EPYC).", "r²SCAN+rVV10 potentials and edges of a bulk crystal in our DFT code (4 atoms): 8 s on 16 vCPUs (AMD EPYC).", "HSE06 band edges of a bulk crystal in our DFT code (4 atoms): 10 s on 16 vCPUs (Intel Xeon).", "r²SCAN+rVV10 relaxation of a slab in our DFT code, 5 runs (24 to 80 atoms): 31 to 680 s each on 16 vCPUs (AMD EPYC, Intel Xeon).", "r²SCAN+rVV10 single point of a slab in our DFT code, 2 runs (80 atoms): 309 to 338 s each on 60 vCPUs (Intel Xeon).", "r²SCAN+rVV10 single point of a slab in our DFT code, 3 runs (24 to 56 atoms): 42 to 108 s each on 16 vCPUs (AMD EPYC, Intel Xeon)."]}